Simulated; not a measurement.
{"formula": "BaLa4", "space_group": "I4/mmm", "property": "plasma frequency and Fermi velocity", "method": {"name": "r²SCAN", "program": "The DFT code and BoltzTraP2 26.3.1", "known_error": "In our tests on 28 metals, its plasma frequencies missed the measured ones by 13% in the median and were mostly too high, most of all in the magnets Fe and FeSn, at 1.7 and 2.6 times the measured."}, "notes": ["BoltzTraP2 interpolated the bands from 155 irreducible k-points. The sums over the Fermi surface are at 300 K, without spin–orbit coupling. The plasma frequency is Drude's, unscreened. All electrons are taken to have one mean free path λ, which isn't calculated. Correlations that make electrons heavier are left out.", "These are the figures of the magnetic order that is given, and can change much with that order.", "The remaining notes are on the crystal's structure and ground state.", "r²SCAN can give a metal moments that are too large, or that the real one lacks, and can choose the wrong order."], "caution": "The crystal's structure or ground state is in some doubt; see the notes after the results.", "values": {"plasma_frequency_eV": 2.4, "rms_fermi_velocity_1e5_m_per_s": 2.89, "resistivity_times_mean_free_path_1e-16_ohm_m2": 27.2, "lowest_plasma_frequency_eV": 0.99, "highest_plasma_frequency_eV": 2.86, "resistivity_times_mean_free_path_along_best_axis_1e-16_ohm_m2": 19.8, "resistivity_times_mean_free_path_along_worst_axis_1e-16_ohm_m2": 110}, "structure": {"cell": {"a": 3.824, "c": 29.336}, "sites": [["Ba", "2a", 0, 0, 0], ["La", "4e", 0, 0, 0.2055], ["La", "4e", 0, 0, 0.3818]], "relaxed_in": "r²SCAN", "starting_structure": "a guess, made by putting other elements into another crystal's structure, and relaxing or resizing it with learned potentials"}, "ground_state": {"method": "r²SCAN", "program": "dft", "energy_above_hull_meV_per_atom": 43, "magnetic_order": "antiferromagnetic", "kind_of_order_is_decided_in_this_method": false}, "notes_on_the_results": {"notes": ["The plasma frequency is 2.86 eV in the ab plane and 0.99 along c, with a root mean square of 2.40. On their own k-mesh, these sums have 1.13 states per eV and atom at the Fermi level.", "The resistivity times λ is 19.8 × 10⁻¹⁶ Ω m² in the ab plane and 110 along c, with a harmonic mean of 27.2.", "The remaining notes are on the crystal's structure and ground state.", "The magnetic order is undecided, since the lowest states are too close to rank with confidence."]}, "run_times": {"this_property": ["r²SCAN single point with band energies, 5 runs (10 atoms, 324 k-points, spin-polarised): from 33 s (bands at 30 k-points) to 3.2 min (bands at 320 k-points) on 16 vCPUs (AMD EPYC), summing to 8.0 min.", "BoltzTraP2, band interpolation and Boltzmann transport, 3 runs (10 atoms): from 4 s (20 bands, 30 irreducible k-points) to 5 s (26 bands, 155 irreducible k-points) on 4 vCPUs (AMD EPYC), summing to 13 s.", "Together these used 2.1 vCPU-hours."]}}